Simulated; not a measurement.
{"material": "Fm-3m Cu(111) on C2/m Ga₄GeO₈(20-1)", "family": "metals on semiconductors and insulators", "design": {"substrate": "Ga4GeO8", "film": "Cu", "fit": 1}, "method": "One abrupt interface between two stoichiometric slabs in vacuum, at 0 K, with the film strained to the substrate. Indices are on the axes of each space group's standard setting. Each crystal was relaxed beforehand in r²SCAN+rVV10 in VASP. The learned potential PET-MAD ranked its faces and endings, and with D3 chose the arrangement, and but for magnetic metals and some other magnets set the film's thinning and inner displacements and each slab's far face, which DFT holds as they are. r²SCAN+rVV10 in our DFT code (PAW, 480 eV, dipole correction) relaxed up to 6 Å on each side of the interface, and the same atoms of each slab alone, for up to three pairs of endings. The values are those of the pair with the highest work of separation less the cost of its two cuts, which is the potential's less what the bare slabs gain in DFT. Band edges are those of the unstrained bulk crystals in HSE06, plus any spin–orbit shift from r²SCAN in VASP, lined up by the atoms' potentials in each slab's middle, and followed to the interface along any field there.", "check_against_measurements": {"summary": "The barriers were compared with published measurements on 249 pairs, whatever face was measured and with a pair's two barriers related by its measured gap, and were 0.45 eV off for electrons and 0.53 for holes (root mean square), with the largest misses on wide gaps. Their differences between two substrates under one metal beat predicting none, though for electrons only narrowly without the gaps of over 5 eV, but those between two metals on one substrate didn't: they were 0.44 eV off against 0.38, though 70% of those measured at 0.2 eV or more had the right sign. The works were compared with those of 62 pairs, mostly from liquid drops on ceramics or glass and then raised by 28% (the median by which the solid metals' calculated surface energies exceed their liquids' measured surface tensions), and were 0.76 J/m² too high on average, most of all on nitrides, SiC and diamond, and their differences were worse than predicting none (1.04 against 0.54 J/m²). The dipole is unchecked. Where two metals' barriers were calculated to differ by 0.65 eV or more, the measured difference was typically a third of that, so a ranking of metals is the calculation's, and may not hold in real contacts. The 25 electron barriers that were calculated at 0.6 eV or less, with 1.5 eV or more for holes, were 0.5 eV too low on average. About a fifth of the library was added after this comparison: most of its magnets, ordered alloys and semimetals, every crystal of over 24 atoms, and those with Pr, Nd or a noble gas. Eleven electron barriers with those metals, seven of them Cr's, were then 0.77 eV off, or 0.43 without Cr on BN, which was 2.2 eV too low. Three more were stopped unfinished.", "properties": {"electron barrier": {"bar": "missed, with an error in a change of substrate of 0.63 eV, against a bar of 0.40 and 1.31 for predicting no change", "least_change_taken_as_resolved": "0.65 eV"}, "hole barrier": {"bar": "missed, with an error in a change of substrate of 0.80 eV, against a bar of 0.40 and 1.71 for predicting no change", "least_change_taken_as_resolved": "0.8 eV"}}, "failed": {"a barrier's change between two metals on one substrate": "an error of 0.44 eV, against a bar of 0.40 and 0.38 for predicting no change", "work of separation": "an error in a change of 1.04 J/m², against a bar of 0.45 and 0.54 for predicting no change"}}, "warnings": ["Nothing tests how far the two crystals would react in time, or whether this interface could be grown. Other faces, endings or oxygen contents can give very different values."], "caution": "Some of these results are doubtful; see the notes after them.", "substrate": {"formula": "Ga4GeO8", "space_group": "C2/m", "lattice_lengths_A": [12.183, 3.007, 9.402], "face": "(20-1)", "cells_in_the_ending": 1, "outer_planes_before_relaxing": "O, Ga at 1.0 Å, GaO₂ at 2.2 Å, O at 2.6 Å", "on_the_relaxed_bare_face": "each element's outermost atom lies at a depth of 0.0 Å for O, 0.9 Å for Ga and 3.1 Å for Ge", "hse06_gap_eV": 4.25, "r2scan_rvv10_gap_without_spin_orbit_coupling_eV": 3.02, "spin_orbit_coupling_included": true, "bare_ionisation_energy_eV": 10.05, "bare_electron_affinity_eV": 5.8}, "film": {"formula": "Cu", "space_group": "Fm-3m", "lattice_lengths_A": [3.569, 3.569, 3.569], "face": "(111)", "cells_in_the_ending": 1, "outer_planes_before_relaxing": "Cu, Cu at 2.1 Å", "note": "The lattice lengths are the unstrained crystal's, and the bare levels the strained film's.", "bare_work_function_eV": 4.98}, "fit": "13 cells of Cu(111) on 3 of Ga₄GeO₈(20-1), with [3-41] along [132], in 69.6 Å² and 195 atoms; the film is strained by −0.9% and −2.1% in the plane and +1.1% along its normal", "values": {"electron_barrier_eV": -0.22, "hole_barrier_eV": 4.47, "work_of_separation_J_per_m2": 0.63, "shortest_distance_across_A": 2.02, "interface_dipole_eV": -0.6}, "standard_errors": {"electron_barrier_eV": 0.22, "hole_barrier_eV": 0.22, "interface_dipole_eV": 0.22}, "definitions": {"electron_barrier_eV": "The substrate's conduction edge less the Fermi level.", "hole_barrier_eV": "The Fermi level less the substrate's valence edge.", "work_of_separation_J_per_m2": "The energy to part the interface into two relaxed slabs, with the film still strained.", "shortest_distance_across_A": "The shortest distance between an atom of the substrate and one of the film.", "interface_dipole_eV": "How far joining raises the film's levels against the substrate's, from where a common vacuum level puts them.", "standard_errors": "Rough allowances for tied endings, a field in a slab, charge in r²SCAN's bands or a semimetal's gap on the k-mesh. They aren't statistical, and leave out the method's own error."}, "search": ["the learned potential PET-MAD, with D3's dispersion, relaxed 32 placings, and has a work of separation of 0.91 J/m² for this one", "Ga₄GeO₈ ends, before relaxing and in one cell of its face, in O, Ga at 1.0 Å, GaO₂ at 2.2 Å, O at 2.6 Å"], "other_endings": [], "bonding": "shortest distance across 2.02 Å (Cu–O, the film's atom first); contacts within 1.17 times their covalent radii and 0.7 Å of both atoms' shortest: Cu–O 4.3 per nm² at 2.02–2.21 Å", "structure": {"cell_A": [[-4.511, -7.718, 0.0], [4.511, -7.718, 0.0], [0.0, 0.0, 44.8]], "symbols": "O Ga O O Ga O Ge O Ga O O Ga O O Ga O O Ga O Ge O Ga O O Ga O O Ga O O Ga O Ge O Ga O O Ga O O Ga O O Ga O Ge O Ga O O Ga O O Ga O O Ga O Ge O Ga O O Ga O O Ga O O Ga O Ge O Ga O O Ga O O Ga O O Ga O Ge O Ga O O Ga O O Ga O O Ga O Ge O Ga O O Ga O O Ga O O Ga O Ge O Ga O O Ga O Cu Cu Cu Cu Cu Cu Cu Cu Cu Cu Cu Cu Cu Cu Cu Cu Cu Cu Cu Cu Cu Cu Cu Cu Cu Cu Cu Cu Cu Cu Cu Cu Cu Cu Cu Cu Cu Cu Cu Cu Cu Cu Cu Cu Cu Cu Cu Cu Cu Cu Cu Cu Cu Cu Cu Cu Cu Cu Cu Cu Cu Cu Cu Cu Cu Cu Cu Cu Cu Cu Cu Cu Cu Cu Cu Cu Cu Cu", "substrate_atoms": 117, "positions_from_the_learned_potential_A": [[-1.5, -6.62, 6.98], [0.0, -6.8, 7.85], [3.0, -8.34, 9.0], [-0.0, -5.35, 9.21], [-1.51, -4.06, 9.43], [-0.0, -2.87, 9.33], [-0.0, -1.13, 10.07], [-1.51, -7.18, 10.89], [-0.0, -6.05, 11.15], [-1.5, -4.61, 11.3], [3.01, -9.4, 11.23], [-1.5, -3.09, 12.41], [0.0, -6.18, 13.09], [0.0, -3.14, 13.43], [-1.5, -6.27, 14.12], [0.0, -0.1, 15.13], [-1.5, -4.78, 15.26], [0.0, -3.41, 15.35], [3.01, -9.98, 15.67], [3.01, -8.25, 16.29], [0.0, -6.53, 16.92], [-1.5, -5.38, 17.24], [0.0, -4.01, 17.33], [-0.0, -0.98, 17.46], [-0.0, -2.52, 18.47], [-1.5, -5.65, 19.16], [-1.5, -2.61, 19.49], [-0.0, -5.74, 20.15], [-0.0, -7.16, 21.35], [-0.01, -4.23, 21.31], [-1.51, -2.79, 21.39], [-0.0, -1.68, 21.78], [-1.5, -7.69, 22.48], [-1.5, -5.98, 23.25], [-0.0, -4.8, 23.16], [-1.51, -3.5, 23.46], [3.0, -8.18, 23.61], [3.0, -9.74, 24.65], [0.02, -2.13, 25.59], [1.5, -6.62, 6.98], [3.01, -6.8, 7.85], [-3.01, -8.34, 9.0], [3.01, -5.35, 9.21], [1.5, -4.06, 9.43], [-1.51, -10.58, 9.33], [-1.51, -8.85, 10.07], [1.5, -7.18, 10.89], [3.0, -6.05, 11.15], [1.5, -4.61, 11.3], [-3.01, -9.4, 11.23], [1.5, -3.09, 12.41], [3.01, -6.18, 13.09], [-1.5, -10.86, 13.43], [1.5, -6.27, 14.12], [-1.5, -7.81, 15.13], [1.5, -4.78, 15.26], [-1.5, -11.13, 15.35], [-3.01, -9.98, 15.67], [-3.01, -8.25, 16.29], [3.01, -6.53, 16.92], [1.5, -5.38, 17.24], [-1.5, -11.73, 17.33], [-1.5, -8.69, 17.46], [-1.5, -10.24, 18.47], [1.5, -5.65, 19.16], [1.5, -2.61, 19.49], [3.01, -5.73, 20.15], [3.01, -7.16, 21.36], [-1.5, -11.95, 21.32], [1.5, -2.79, 21.39], [-1.5, -9.4, 21.79], [1.5, -7.69, 22.49], [1.51, -5.98, 23.25], [-1.5, -12.51, 23.17], [1.5, -3.51, 23.42], [-3.01, -8.16, 23.6], [-3.01, -9.74, 24.58], [-1.51, -9.86, 25.55], [-0.0, -14.33, 6.98], [-3.01, -6.8, 7.85], [-0.0, -8.34, 9.0], [-3.01, -5.35, 9.21], [-0.0, -11.78, 9.43], [1.5, -10.58, 9.33], [1.5, -8.85, 10.07], [-0.0, -14.9, 10.89], [-3.01, -6.05, 11.15], [0.0, -12.32, 11.3], [-0.0, -9.4, 11.23], [0.0, -10.81, 12.41], [-3.01, -6.18, 13.09], [1.5, -10.86, 13.43], [0.0, -13.99, 14.12], [1.5, -7.81, 15.13], [0.0, -12.5, 15.26], [1.5, -11.13, 15.35], [-0.0, -9.98, 15.67], [-0.0, -8.25, 16.29], [-3.01, -6.53, 16.92], [0.0, -13.1, 17.24], [1.5, -11.73, 17.33], [1.5, -8.69, 17.46], [1.5, -10.24, 18.47], [0.0, -13.36, 19.16], [0.0, -10.33, 19.49], [-3.01, -5.73, 20.16], [-3.01, -7.16, 21.35], [1.5, -11.94, 21.33], [0.0, -10.51, 21.39], [1.5, -9.4, 21.78], [-0.0, -15.41, 22.49], [-0.0, -13.7, 23.26], [1.5, -12.51, 23.18], [0.0, -11.22, 23.45], [0.0, -8.17, 23.6], [0.01, -9.73, 24.62], [1.49, -9.83, 25.64], [2.83, -7.47, 37.82], [1.45, -7.86, 35.77], [1.81, -6.48, 33.72], [2.86, -7.46, 31.67], [1.48, -7.84, 29.65], [1.83, -6.43, 27.58], [1.1, -9.25, 37.82], [-0.28, -9.64, 35.77], [0.07, -8.26, 33.72], [1.11, -9.24, 31.67], [-0.26, -9.64, 29.6], [0.09, -8.17, 27.64], [-0.64, -11.03, 37.82], [-2.02, -11.42, 35.77], [-1.66, -10.04, 33.72], [-0.61, -11.02, 31.67], [-1.98, -11.39, 29.6], [-1.62, -10.02, 27.54], [-0.98, -2.13, 37.82], [2.15, -10.23, 35.77], [2.5, -8.85, 33.72], [-0.96, -2.11, 31.68], [2.17, -10.21, 29.63], [2.49, -8.78, 27.61], [1.79, -11.62, 37.82], [0.41, -12.01, 35.77], [0.77, -10.63, 33.72], [1.81, -11.61, 31.67], [0.44, -11.99, 29.58], [0.84, -10.63, 27.53], [0.06, -13.41, 37.82], [3.19, -6.08, 35.77], [-0.97, -12.41, 33.72], [0.08, -13.39, 31.66], [3.21, -6.05, 29.63], [-0.93, -12.41, 27.55], [-0.29, -4.5, 37.82], [-1.67, -4.89, 35.77], [-1.32, -3.51, 33.72], [-0.27, -4.48, 31.68], [-1.65, -4.88, 29.63], [-1.28, -3.54, 27.63], [-2.02, -6.28, 37.82], [-3.41, -6.67, 35.77], [-3.05, -5.29, 33.72], [-2.0, -6.27, 31.68], [-3.39, -6.66, 29.63], [-3.02, -5.29, 27.53], [-3.76, -8.06, 37.82], [3.88, -8.45, 35.77], [-0.27, -14.79, 33.72], [-3.73, -8.06, 31.66], [3.91, -8.44, 29.61], [-0.26, -14.74, 27.58], [0.41, -6.88, 37.82], [-0.98, -7.26, 35.77], [-0.62, -5.88, 33.72], [0.43, -6.86, 31.68], [-0.96, -7.25, 29.65], [-0.6, -5.86, 27.58], [-1.33, -8.66, 37.82], [-2.71, -9.05, 35.77], [-2.36, -7.66, 33.72], [-1.31, -8.65, 31.66], [-2.69, -9.05, 29.58], [-2.34, -7.61, 27.6], [1.45, -2.72, 37.82], [0.06, -3.11, 35.77], [0.42, -1.73, 33.72], [1.47, -2.71, 31.67], [0.09, -3.08, 29.63], [0.4, -1.7, 27.54], [2.14, -5.09, 37.82], [0.76, -5.48, 35.77], [1.11, -4.1, 33.72], [2.16, -5.08, 31.67], [0.78, -5.47, 29.64], [1.15, -4.11, 27.61]], "relaxed_positions_A": [[-1.5, -6.62, 6.98], [0.0, -6.8, 7.85], [3.0, -8.34, 9.0], [-0.0, -5.35, 9.21], [-1.51, -4.06, 9.43], [-0.0, -2.87, 9.33], [-0.0, -1.13, 10.07], [-1.51, -7.18, 10.89], [-0.0, -6.05, 11.15], [-1.5, -4.61, 11.3], [3.01, -9.4, 11.23], [-1.5, -3.09, 12.41], [0.0, -6.18, 13.09], [0.0, -3.14, 13.43], [-1.5, -6.27, 14.12], [0.0, -0.1, 15.13], [-1.5, -4.78, 15.26], [0.0, -3.41, 15.35], [3.01, -9.98, 15.67], [3.01, -8.25, 16.29], [0.0, -6.53, 16.92], [-1.5, -5.38, 17.24], [0.0, -4.01, 17.33], [0.0, -0.98, 17.46], [0.0, -2.52, 18.47], [-1.5, -5.65, 19.16], [-1.5, -2.61, 19.49], [-0.0, -5.73, 20.18], [0.0, -7.17, 21.32], [-0.0, -4.23, 21.32], [-1.5, -2.8, 21.42], [0.0, -1.67, 21.72], [-1.5, -7.69, 22.47], [-1.5, -5.97, 23.22], [-0.0, -4.79, 23.2], [-1.5, -3.47, 23.43], [3.01, -8.19, 23.57], [3.0, -9.73, 24.66], [0.02, -2.13, 25.59], [1.5, -6.62, 6.98], [3.01, -6.8, 7.85], [-3.01, -8.34, 9.0], [3.01, -5.35, 9.21], [1.5, -4.06, 9.43], [-1.51, -10.58, 9.33], [-1.51, -8.85, 10.07], [1.5, -7.18, 10.89], [3.0, -6.05, 11.15], [1.5, -4.61, 11.3], [-3.01, -9.4, 11.23], [1.5, -3.09, 12.41], [3.01, -6.18, 13.09], [-1.5, -10.86, 13.43], [1.5, -6.27, 14.12], [-1.5, -7.81, 15.13], [1.5, -4.78, 15.26], [-1.5, -11.13, 15.35], [-3.01, -9.98, 15.67], [-3.01, -8.25, 16.29], [3.01, -6.53, 16.92], [1.5, -5.38, 17.24], [-1.5, -11.73, 17.33], [-1.5, -8.69, 17.46], [-1.5, -10.24, 18.47], [1.5, -5.65, 19.16], [1.5, -2.61, 19.49], [3.01, -5.73, 20.18], [3.01, -7.17, 21.33], [-1.5, -11.95, 21.32], [1.5, -2.8, 21.41], [-1.5, -9.39, 21.72], [1.51, -7.69, 22.48], [1.5, -5.97, 23.22], [-1.5, -12.5, 23.2], [1.5, -3.48, 23.4], [-3.0, -8.18, 23.56], [-3.01, -9.72, 24.6], [-1.51, -9.86, 25.56], [-0.0, -14.33, 6.98], [-3.01, -6.8, 7.85], [-0.0, -8.34, 9.0], [-3.01, -5.35, 9.21], [-0.0, -11.78, 9.43], [1.5, -10.58, 9.33], [1.5, -8.85, 10.07], [-0.0, -14.9, 10.89], [-3.01, -6.05, 11.15], [0.0, -12.32, 11.3], [-0.0, -9.4, 11.23], [0.0, -10.81, 12.41], [-3.01, -6.18, 13.09], [1.5, -10.86, 13.43], [0.0, -13.99, 14.12], [1.5, -7.81, 15.13], [0.0, -12.5, 15.26], [1.5, -11.13, 15.35], [0.0, -9.98, 15.67], [0.0, -8.25, 16.29], [-3.01, -6.53, 16.92], [0.0, -13.1, 17.24], [1.5, -11.73, 17.33], [1.5, -8.69, 17.46], [1.5, -10.24, 18.47], [0.0, -13.36, 19.16], [0.0, -10.33, 19.49], [-3.01, -5.73, 20.18], [-3.01, -7.17, 21.32], [1.51, -11.95, 21.32], [0.0, -10.52, 21.42], [1.5, -9.39, 21.72], [-0.0, -15.41, 22.48], [0.0, -13.69, 23.22], [1.51, -12.5, 23.21], [0.01, -11.19, 23.41], [0.0, -8.18, 23.57], [0.01, -9.72, 24.63], [1.5, -9.84, 25.64], [2.85, -7.43, 37.91], [1.46, -7.82, 35.86], [1.82, -6.44, 33.8], [2.85, -7.43, 31.73], [1.47, -7.83, 29.69], [1.84, -6.44, 27.57], [1.11, -9.21, 37.91], [-0.27, -9.6, 35.86], [0.08, -8.22, 33.8], [1.11, -9.21, 31.74], [-0.26, -9.63, 29.64], [0.1, -8.19, 27.67], [-0.62, -10.99, 37.91], [-2.01, -11.38, 35.86], [-1.65, -10.0, 33.8], [-0.62, -10.99, 31.72], [-2.0, -11.4, 29.64], [-1.61, -10.02, 27.58], [-0.97, -2.09, 37.91], [2.16, -10.2, 35.86], [2.51, -8.81, 33.8], [-0.97, -2.09, 31.74], [2.17, -10.21, 29.68], [2.5, -8.79, 27.67], [1.81, -11.59, 37.91], [0.42, -11.98, 35.86], [0.78, -10.59, 33.8], [1.8, -11.59, 31.73], [0.43, -11.99, 29.63], [0.84, -10.63, 27.59], [0.07, -13.37, 37.91], [3.2, -6.04, 35.86], [-0.96, -12.38, 33.8], [0.07, -13.36, 31.71], [3.19, -6.06, 29.65], [-0.93, -12.41, 27.58], [-0.28, -4.46, 37.91], [-1.66, -4.85, 35.86], [-1.3, -3.47, 33.8], [-0.28, -4.46, 31.73], [-1.66, -4.88, 29.67], [-1.27, -3.54, 27.67], [-2.01, -6.24, 37.91], [-3.39, -6.63, 35.86], [-3.04, -5.25, 33.8], [-2.02, -6.24, 31.73], [-3.4, -6.65, 29.65], [-3.02, -5.29, 27.55], [-3.75, -8.03, 37.91], [3.89, -8.42, 35.86], [-0.26, -14.75, 33.8], [-3.74, -8.03, 31.72], [3.9, -8.43, 29.66], [-0.25, -14.75, 27.58], [0.42, -6.84, 37.91], [-0.97, -7.23, 35.86], [-0.61, -5.84, 33.8], [0.41, -6.84, 31.74], [-0.97, -7.25, 29.68], [-0.59, -5.86, 27.57], [-1.32, -8.62, 37.91], [-2.7, -9.01, 35.86], [-2.34, -7.63, 33.8], [-1.32, -8.62, 31.72], [-2.7, -9.04, 29.62], [-2.33, -7.62, 27.61], [1.46, -2.68, 37.91], [0.08, -3.07, 35.86], [0.43, -1.69, 33.8], [1.46, -2.68, 31.73], [0.09, -3.08, 29.67], [0.41, -1.7, 27.58], [2.15, -5.06, 37.91], [0.77, -5.45, 35.86], [1.13, -4.06, 33.8], [2.15, -5.05, 31.72], [0.76, -5.47, 29.67], [1.15, -4.11, 27.63]], "largest_force_eV_per_A": 0.032}, "notes_on_the_results": {"known_limit": "Against measurements of liquid metals on crystals with a gap, this method's works of separation did worse than predicting no change. They are those of ideal, clean faces, and can be many times the measured ones, above all on diamond, SiC and nitrides. Our DFT code often warns that a k-mesh, which is shifted off Γ, lacks the crystal's symmetry. For 107 bulk crystals with that warning, the HSE06 gaps were within 0.1 eV of VASP's. Its effect on the slabs is untested. ", "warnings": ["The Fermi level has reached r²SCAN's own conduction band, whose carriers hold it back, so the barriers are less sure. The edges are read just behind the relaxed atoms.", "A negative barrier's size isn't reliable, since the edges were corrected after the charge had settled, and the k-mesh misses the band's extremum. It means that there is little or no barrier, and that the other is about the gap."]}, "run_times": ["structure search with the learned potential PET-MAD and D3 (195 atoms): 758 s on 16 vCPUs (AMD EPYC).", "r²SCAN+rVV10 potentials and edges of a bulk crystal in our DFT code (13 atoms): 10 s on 16 vCPUs (Intel Xeon).", "HSE06 band edges of a bulk crystal in our DFT code (13 atoms): 13 s on 16 vCPUs (Intel Xeon).", "r²SCAN+rVV10 relaxation of a slab in our DFT code, 3 runs (78 to 195 atoms): 94 to 877 s each on 16 vCPUs (AMD EPYC).", "r²SCAN+rVV10 single point of a slab in our DFT code (195 atoms): 366 s on 60 vCPUs (Intel Xeon).", "r²SCAN+rVV10 single point of a slab in our DFT code, 2 runs (78 to 117 atoms): 98 to 112 s each on 16 vCPUs (AMD EPYC)."]}